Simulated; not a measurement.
{"formula": "Fr2RhO3", "space_group": "Cmcm", "property": "magnetic ground state among collinear orders", "method": {"name": "r²SCAN+rVV10", "program": "dft", "known_error": "On insulators without a U in our tests, it told rightly whether a magnet has a net moment or is an antiferromagnet in 124 of 135, missed measured ordered moments by 0.4 μB on average, and gave an order to 9 of 22 that really have none."}, "notes": ["The moments are spins alone, and a site's is that within a sphere whose radius is about 0.4 of its atom's shortest bond. That holds only a third to three quarters of a 4d or 5d ion's spin.", "A label such as O1 counts that element's sites, in the structure's order.", "The values with spin–orbit coupling rest on a further run, with no atom moved and the spins started along c. All the others leave it out.", "Nearly all the compounds of Fr from which the hull is built are copies of like elements' compounds, so a missing competing phase is likelier than usual.", "Without a U, the gap in r²SCAN+rVV10 of a compound with moments on an open d shell can be several times too narrow.", "The magnetic orders were compared without spin–orbit coupling, which is strong on Rh, and can change which is lowest."], "caution": "Some of these results are doubtful; see the notes after them.", "values": {"magnetic_order": "antiferromagnetic", "kind_of_order_is_decided_in_this_method": false, "net_moment_μB_per_formula_unit": 0.0, "site_moments_μB": {"Rh": [0.42, -0.42], "O1": [0.04, -0.04], "O2": [0.2, -0.2]}, "with_spin_orbit": {"sizes_of_spin_moments_μB": {"Rh": 0.42, "O": {"from": 0.04, "to": 0.2}}}, "without_it_on_the_same_k_points": {"sizes_of_spin_moments_μB": {"Rh": 0.42, "O": {"from": 0.04, "to": 0.2}}}, "list_of_orders_from_another_structure_or_filling": [{"order": "spins opposed in 1/3 of the Rh–Rh pairs at 5.72 Å and 2/3 at 6.82 Å", "energy_meV_per_magnetic_atom": -11.4}, {"order": "parallel spins", "energy_meV_per_magnetic_atom": 0}, {"order": "spins opposed in 2/3 of the Rh–Rh pairs at 5.72 Å and 2/3 at 6.82 Å", "energy_meV_per_magnetic_atom": 0.2}, {"order": "spins opposed in half of the Rh–Rh pairs at 5.72 Å and 2/3 at 6.82 Å", "energy_meV_per_magnetic_atom": 12.0}, {"order": "the ground state's order (spins opposed in all of the Rh–Rh pairs at 5.72 Å and none at 6.82 Å)", "energy_meV_per_magnetic_atom": 47}]}, "structure": {"cell": {"a": 6.753, "b": 12.026, "c": 8.282}, "sites": [["Fr", "4a", 0, 0, 0], ["Fr", "4c", 0, 0.3284, 0.25], ["Rh", "4c", 0, 0.6672, 0.25], ["O", "4c", 0, 0.8176, 0.25], ["O", "8g", 0.2366, 0.6059, 0.25]], "relaxed_in": "r²SCAN+rVV10", "starting_structure": "a guess, made by putting other elements into another crystal's structure, with its cell estimated from like compounds, by learned potentials and a fit to DFT's volumes"}, "ground_state": {"method": "r²SCAN+rVV10", "program": "dft", "energy_above_hull_meV_per_atom": 70}, "notes_on_the_results": {"notes": ["The lowest orders lie so close that the rougher and the final runs rank them differently, so the kind of order isn't decided.", "By their coarse meshes of k-points, the list's energies can be several meV off.", "The runs in the list of orders had another structure, spin state or filling of the orbitals than the ground state, so their energies don't measure the coupling of its spins.", "The crystal's relaxation began in space group P6_3/mmc with 12 atoms in the primitive cell, and didn't keep that symmetry.", "Spins are opposed in all of the Rh–Rh pairs at 5.70 Å and in all at 5.77 Å. The spins form alternating (001) layers, 4.1 Å apart.", "This is the lowest state found from nine collinear starts. The list's distances and energies, per Rh, are from rougher runs with fewer k-points, on the structure to which parallel spins first relaxed. With the two compared states relaxed and with the full k-points, this state lies 1.3 meV per Rh below parallel spins. The list leaves out further states, from +12.1 up. In the list, the states at 0, +0.2, +12.0 and +47 are metals.", "This order ends lower than in the list, after a relaxation that strains the crystal by up to 1.8% and shifts atoms by up to 0.19 Å.", "Parallel spins gain 112 meV per Rh on leaving the crystal's symmetry, under which the electrons share a degenerate level's orbitals equally. That comes from filling some of those orbitals rather than others, together with the distortion, and mostly from the filling if the atoms hardly move. The comparison of the orders allows for it."]}}